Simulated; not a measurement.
{"formula": "SrIn2As2O7", "space_group": "R32", "property": "dielectric response", "method": {"name": "r²SCAN perturbation theory, at 0 K", "program": "dft", "known_error": "In our tests against measurements, in r²SCAN, electronic permittivities of main-group and closed-shell compounds were typically 4% too high (65 crystals)."}, "notes": ["The indices and the reflectance, at normal incidence, hold well below the gap and above the vibrations, and the polarisability is by Clausius and Mossotti's relation. A single permittivity is a mean over directions, and the single index and the reflectance follow from the mean electronic permittivity. The principal indices are listed lowest first, and the birefringence is their spread.", "Tensors have x along a and y in the plane of a and b, and a Born tensor is that of the atom at its site's listed position, with a row for each direction of the field. An element's sites are numbered in the structure's order.", "The listed frequencies are harmonic, at Γ and transverse, with each degenerate set given once, and a negative one is imaginary. Stability away from Γ wasn't calculated.", "The remaining notes are on the crystal's structure and ground state.", "The gap in r²SCAN is typically 20 to 30% too narrow, by our tests."], "structure": {"cell": {"a": 5.479, "c": 26.031}, "sites": [["Sr", "3a", 0, 0, 0], ["In", "6c", 0, 0, 0.4248], ["As", "6c", 0, 0, 0.2395], ["O", "3b", 0, 0, 0.5], ["O", "18f", 0.0412, 0.3936, 0.94]], "relaxed_in": "r²SCAN", "starting_structure": "a guess, made by putting other elements into a known structure and scaling its cell"}, "values": {"static_permittivity": null, "electronic_permittivity": 3.12, "ionic_permittivity": null, "refractive_index": 1.77, "principal_refractive_indices": [1.7, 1.798, 1.798], "birefringence": 0.099, "reflectance_below_the_gap": 0.077, "electronic_polarisability_Å3_per_formula_unit": 22.3, "static_permittivity_tensor": null, "electronic_permittivity_tensor": [[3.23, 0, 0], [0, 3.23, 0], [0, 0, 2.89]], "born_charges_e": [{"site": "Sr", "mean": 2.64, "tensor": [[2.5, 0, 0], [0, 2.5, 0], [0, 0, 2.92]]}, {"site": "In", "mean": 2.97, "tensor": [[3.06, 0.32, 0], [-0.32, 3.06, 0], [0, 0, 2.81]]}, {"site": "As", "mean": 2.25, "tensor": [[2.74, 0.42, 0], [-0.42, 2.74, 0], [0, 0, 1.28]]}, {"site": "O1", "mean": -1.81, "tensor": [[-1.29, 0, 0], [0, -1.29, 0], [0, 0, -2.85]]}, {"site": "O2", "mean": -1.88, "tensor": [[-2.14, -0.86, 0.38], [-0.73, -2.13, 0.8], [-0.2, 0.38, -1.37]]}], "infrared_active_frequencies_cm-1": [-59, 42, 95, 116, 130, 157, 163, 235, 245, 258, 496, 503, 514, 596, 604, 727, 865], "permittivity_that_each_adds": null, "other_optical_frequencies_cm-1": [123, 226, 276, 562, 740], "highest_polar_longitudinal_frequency_cm-1": 891}, "ground_state": {"method": "r²SCAN", "program": "dft", "energy_above_hull_meV_per_atom": 146, "magnetic_order": "none"}, "notes_on_the_results": {"notes": ["The static permittivity is too unsure to count as a result. A vibration at Γ is imaginary, at 59i cm⁻¹, so in r²SCAN the crystal would distort, unless zero-point motion or heat holds it. The ions' response holds only at a minimum. Moving the atoms along the vibration at 59i cm⁻¹ would lower the space group to C2, or further, depending on how its components are combined. From the electrons and the real vibrations alone, the static permittivity would be 7.82 in the plane of a and b and 5.89 along c, with a mean of 7.18. That leaves out a polar vibration that came out imaginary or at zero, so a real crystal's value may be far higher for a field along that vibration's dipole.", "The lowest optical vibration's kinetic energy is 97% O, and the highest one's 95% O.", "By site, the lowest vibration's kinetic energy is 93% O1."]}, "run_times": {"this_property": ["r²SCAN DFPT Γ-point phonons, permittivity and Born charges with their ground state (12 atoms, 49 k-points, further k-points of its own for the field's response): 27 s on 16 vCPUs (AMD EPYC)."]}}